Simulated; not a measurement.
{"formula": "AgCu3Cr8Se16", "space_group": "R3m", "property": "Bader charges", "method": {"name": "r²SCAN, with Bader's analysis of the density", "program": "our DFT code", "known_error": "In our tests on over 100 crystals, our DFT code's and VASP's mean charges of an element differed by 0.01 e in the median, and by about 0.3 e at most, in perchlorates, where our DFT code's match a calculation with all the electrons."}, "notes": ["Sites are numbered by element in the order of the structure's list, and are given only where an element's atoms differ by 0.05 e or more.", "A Bader charge is not an oxidation state: in a salt it's usually smaller, and in an alloy it also counts how the atoms share the space.", "Our own script averages the atoms' charges, and gives any maximum of the density on a bond between two like atoms of a non-metal or metalloid to those atoms.", "Electrons between the atoms, as in an electride, count as an atom's unless the density has a maximum there.", "The remaining notes are on the crystal's structure and ground state.", "Without a U, r²SCAN can turn an insulating sulfide or selenide with moments into a metal, as r²SCAN did GaV₄S₈ in our tests, though most such metals had no gap in HSE06 either.", "r²SCAN can give a metal moments that are too large, or that the real one lacks, and can choose the wrong order."], "values": {"mean_charges_e": {"Ag": 0.36, "Cu": 0.51, "Cr": 1.24, "Se": -0.74}, "charges_of_unlike_sites_e": {"Se1": -0.76, "Se2": -0.73, "Se3": -0.76, "Se4": -0.71, "Se5": -0.76, "Se6": -0.75, "Se7": -0.74, "Se8": -0.69}, "mean_basin_volumes_Å3": {"Ag": 21.4, "Cu": 15.0, "Cr": 10.6, "Se": 26.2}}, "structure": {"cell": {"a": 7.386, "c": 36.239}, "sites": [["Ag", "3a", 0, 0, -0.0002], ["Cu", "3a", 0, 0, 0.1253], ["Cu", "3a", 0, 0, 0.5009], ["Cu", "3a", 0, 0, 0.6259], ["Cr", "3a", 0, 0, 0.3125], ["Cr", "3a", 0, 0, 0.8134], ["Cr", "9b", 0.1669, 0.8331, 0.3978], ["Cr", "9b", 0.168, 0.832, 0.8952], ["Se", "3a", 0, 0, 0.1909], ["Se", "3a", 0, 0, 0.4355], ["Se", "3a", 0, 0, 0.6924], ["Se", "3a", 0, 0, 0.9303], ["Se", "9b", 0.1568, 0.8432, 0.2698], ["Se", "9b", 0.1572, 0.8428, 0.7708], ["Se", "9b", 0.1758, 0.8242, 0.5222], ["Se", "9b", 0.1843, 0.8157, 0.0242]], "relaxed_in": "r²SCAN", "starting_structure": "a guess, made by putting other elements into another crystal's structure, and relaxing or resizing it with learned potentials"}, "ground_state": {"method": "r²SCAN", "program": "our DFT code", "energy_above_hull_meV_per_atom": 4, "magnetic_order": "ferromagnetic"}, "notes_on_the_results": {"notes": ["The remaining notes are on the crystal's structure and ground state.", "The ground state's Fermi level lies about 0.7 eV below a gap of about 0.5 eV, with 4 holes between them for every 28 atoms."]}, "run_times": {"this_property": ["Our DFT code, r²SCAN single point with Bader charges (28 atoms, 196 k-points, spin-polarised): 4.0 min on 16 vCPUs (AMD EPYC)."]}}